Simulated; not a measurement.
{"material": "F-43m GaP(100) on Cmce Bi₂TeO₆(010)", "family": "junctions of semiconductors and insulators", "design": {"substrate": "Bi2TeO6", "film": "GaP", "fit": 1}, "method": "One abrupt interface between two stoichiometric slabs in vacuum, at 0 K, with the film strained to the substrate. Indices are on the axes of each space group's standard setting. Each crystal was relaxed beforehand in r²SCAN+rVV10 in VASP. The learned potential PET-MAD ranked its faces and endings, and with D3 chose the arrangement, and but for magnetic metals and some other magnets set the film's thinning and inner displacements and each slab's far face, which DFT holds as they are. r²SCAN+rVV10 in our DFT code (PAW, 480 eV, dipole correction) relaxed up to 6 Å on each side of the interface, and the same atoms of each slab alone, for up to three pairs of endings. The values are those of the pair with the highest work of separation less the cost of its two cuts, which is the potential's less what the bare slabs gain in DFT. Band edges are those of the unstrained bulk crystals in HSE06, plus any spin–orbit shift from r²SCAN in VASP, lined up by the atoms' potentials in each slab's middle, and followed to the interface along any field there.", "check_against_measurements": {"summary": "The valence offsets were compared with published measurements on 103 pairs, whatever face was measured, and the conduction offsets on 40, many of them derived from measured gaps. They were 0.91 and 0.93 eV off (root mean square). Half of the valence offsets were within 0.38 eV, but 19 missed by over 1 eV, and the worst by 3.9 eV. Sorted afterwards, those with a face that is said to be made neutral by a partly filled plane, or with a warning of a field, did no better than predicting no change, and those with a gap of over 6 eV were about 1.2 eV off. The work and the dipole are unchecked. About a fifth of the library was added after this comparison: most of its magnets, ordered alloys and semimetals, every crystal of over 24 atoms, and those with Pr, Nd or a noble gas.", "properties": {"valence offset": {"bar": "missed, with a mean error in a change of 0.92 eV, against a bar of 0.35 and 1.76 for predicting no change", "least_change_taken_as_resolved": "0.95 eV"}, "conduction offset": {"bar": "missed, with a mean error in a change of 0.70 eV, against a bar of 0.35 and 1.42 for predicting no change", "least_change_taken_as_resolved": "0.95 eV"}}}, "known_limit": "Our DFT code often warns that a k-mesh, which is shifted off Γ, lacks the crystal's symmetry. For 107 bulk crystals with that warning, the HSE06 gaps were within 0.1 eV of VASP's. Its effect on the slabs is untested.", "warnings": ["Nothing tests how far the two crystals would react in time, or whether this interface could be grown. Other faces, endings or oxygen contents can give very different values."], "caution": "Some of these results are doubtful; see the notes after them.", "substrate": {"formula": "Bi2TeO6", "space_group": "Cmce", "lattice_lengths_A": [5.362, 16.491, 5.373], "face": "(010)", "cells_in_the_ending": 1, "outer_planes_before_relaxing": "O₂, Bi₂ at 1.3 Å, O₂ at 2.3 Å (the cut goes through a plane of O₄, and leaves it partly filled, with O₂)", "on_the_relaxed_bare_face": "each element's outermost atom lies at a depth of 0.0 Å for O, 1.0 Å for Bi and 4.1 Å for Te", "hse06_gap_eV": 2.97, "r2scan_rvv10_gap_without_spin_orbit_coupling_eV": 2.15, "spin_orbit_coupling_included": true, "bare_ionisation_energy_eV": 8.22, "bare_electron_affinity_eV": 5.26}, "film": {"formula": "GaP", "space_group": "F-43m", "lattice_lengths_A": [5.434, 5.434, 5.434], "face": "(100)", "cells_in_the_ending": 2, "outer_planes_before_relaxing": "P, Ga₂ at 1.4 Å, P₂ at 2.7 Å", "on_the_relaxed_bare_face": "each element's outermost atom lies at a depth of 0.0 Å for P and 1.7 Å for Ga", "note": "The lattice lengths are the unstrained crystal's, and the bare levels the strained film's.", "hse06_gap_eV": 2.21, "r2scan_rvv10_gap_without_spin_orbit_coupling_eV": 1.79, "spin_orbit_coupling_included": true, "bare_ionisation_energy_eV": 6.7, "bare_electron_affinity_eV": 4.49}, "fit": "2 cells of GaP(100) on 1 of Bi₂TeO₆(010), with [001] along [100], in 28.8 Å² and 82 atoms; the film is strained by −1.1% and −1.3% in the plane and +1.2% along its normal", "values": {"valence_offset_eV": 2.29, "conduction_offset_eV": 1.53, "work_of_separation_J_per_m2": 2.12, "shortest_distance_across_A": 1.93, "interface_dipole_eV": 0.77, "alignment": "staggered (type II), with the lower conduction edge in Bi₂TeO₆ and the higher valence edge in GaP"}, "standard_errors": {"valence_offset_eV": 0.06, "conduction_offset_eV": 0.06, "interface_dipole_eV": 0.06}, "definitions": {"valence_offset_eV": "The film's valence edge less the substrate's.", "conduction_offset_eV": "The film's conduction edge less the substrate's.", "work_of_separation_J_per_m2": "The energy to part the interface into two relaxed slabs, with the film still strained.", "shortest_distance_across_A": "The shortest distance between an atom of the substrate and one of the film.", "interface_dipole_eV": "How far joining raises the film's levels against the substrate's, from where a common vacuum level puts them.", "standard_errors": "Rough allowances for tied endings, a field in a slab, charge in r²SCAN's bands or a semimetal's gap on the k-mesh. They aren't statistical, and leave out the method's own error."}, "search": ["the learned potential PET-MAD, with D3's dispersion, relaxed 32 placings of 2 pairs of endings, and has a work of separation of 1.95 J/m² for this one", "Bi₂TeO₆ ends, before relaxing and in one cell of its face, in O₂, Bi₂ at 1.3 Å, O₂ at 2.3 Å (the cut goes through a plane of O₄, and leaves it partly filled, with O₂)", "GaP(100) is made neutral by a partly filled outer plane, and ends, before relaxing and in 2 cells of its face, in P, Ga₂ at 1.4 Å, P₂ at 2.7 Å"], "other_endings": ["in the same DFT with GaP ending in Ga, P₂ at 1.4 Å, Ga₂ at 2.7 Å, which ranks 0.10 J/m² behind: valence offset +2.26 eV, conduction offset +1.51 eV, dipole −0.73 eV and work of separation 1.66 J/m², with a bare ionisation energy of 5.23 eV for GaP and Ga–O nearest across (its joined cell's furthest atom, of Bi, moved 1.59 Å; less sure, for a rearranged joined cell)"], "bonding": "shortest distance across 1.93 Å (Ga–O, the film's atom first); contacts within 1.17 times their covalent radii and 0.7 Å of both atoms' shortest: Ga–O 10.4 per nm² at 1.93–2.05 Å, P–Bi 6.9 per nm² at 2.59–2.70 Å", "structure": {"cell_A": [[5.362, 0.0, 0.0], [0.0, 5.373, 0.0], [0.0, 0.0, 60.48]], "symbols": "O O Bi Bi O O O O Te Te O O O O Bi Bi O O O O Bi Bi O O O O Te Te O O O O Bi Bi O O O O Bi Bi O O O O Te Te O O O O Bi Bi O O P Ga Ga P P Ga Ga P P Ga Ga P P Ga Ga P P Ga Ga P P Ga Ga P P Ga Ga P", "substrate_atoms": 54, "positions_from_the_learned_potential_A": [[3.95, 1.72, 7.9], [1.27, 0.97, 7.9], [2.91, 0.31, 8.95], [0.22, 2.38, 8.96], [2.53, 2.12, 10.22], [5.21, 0.56, 10.22], [4.23, 3.77, 11.54], [1.54, 4.29, 11.54], [2.64, 2.68, 12.03], [5.32, 0.0, 12.03], [1.06, 1.59, 12.49], [3.74, 1.1, 12.5], [2.68, 3.08, 13.87], [5.36, 4.98, 13.87], [2.68, 5.32, 14.88], [5.36, 2.74, 14.88], [1.34, 4.03, 16.15], [4.02, 4.03, 16.15], [1.34, 1.34, 16.19], [4.02, 1.34, 16.19], [0.0, 0.05, 17.46], [2.68, 2.63, 17.46], [5.36, 2.29, 18.47], [2.68, 0.39, 18.47], [1.34, 4.03, 19.85], [4.02, 4.03, 19.85], [5.36, 2.69, 20.29], [2.68, 0.0, 20.29], [4.02, 1.34, 20.73], [1.34, 1.34, 20.73], [5.36, 3.08, 22.11], [2.68, 4.98, 22.11], [5.36, 5.32, 23.13], [2.68, 2.74, 23.13], [4.02, 4.03, 24.4], [1.34, 4.03, 24.4], [4.02, 1.34, 24.43], [1.34, 1.34, 24.43], [2.68, 0.05, 25.7], [0.0, 2.63, 25.7], [2.68, 2.29, 26.72], [5.36, 0.39, 26.72], [4.32, 3.75, 28.12], [1.65, 4.31, 28.31], [2.73, 2.65, 28.56], [0.03, 5.36, 28.55], [1.1, 1.6, 29.02], [3.74, 0.99, 28.91], [2.97, 3.01, 30.39], [5.29, 4.99, 30.45], [3.27, 5.17, 31.31], [0.47, 2.77, 31.9], [1.61, 3.79, 33.58], [4.07, 3.69, 32.63], [1.8, 1.21, 52.58], [2.86, 2.2, 50.88], [0.81, 0.14, 50.89], [1.83, 3.86, 49.58], [4.51, 1.16, 49.58], [3.19, 5.18, 48.18], [0.47, 2.53, 48.19], [1.83, 1.17, 46.83], [4.51, 3.85, 46.8], [3.17, 2.51, 45.45], [0.49, 5.2, 45.45], [1.83, 3.86, 44.07], [4.51, 1.17, 44.07], [3.17, 5.2, 42.7], [0.49, 2.51, 42.7], [1.83, 1.17, 41.32], [4.51, 3.86, 41.32], [3.17, 2.51, 39.95], [0.49, 5.2, 39.95], [1.82, 3.85, 38.56], [4.52, 1.17, 38.62], [3.17, 5.26, 37.22], [0.5, 2.44, 37.18], [1.92, 1.24, 35.77], [4.48, 3.85, 35.93], [3.21, 2.83, 34.25], [0.6, 5.06, 34.63], [4.57, 1.05, 33.35]], "relaxed_positions_A": [[3.95, 1.72, 7.9], [1.27, 0.97, 7.9], [2.91, 0.31, 8.95], [0.22, 2.38, 8.96], [2.53, 2.12, 10.22], [5.21, 0.56, 10.22], [4.23, 3.77, 11.54], [1.54, 4.29, 11.54], [2.64, 2.68, 12.03], [5.32, 0.0, 12.03], [1.06, 1.59, 12.49], [3.74, 1.1, 12.5], [2.68, 3.08, 13.87], [5.36, 4.98, 13.87], [2.68, 5.32, 14.88], [5.36, 2.74, 14.88], [1.34, 4.03, 16.15], [4.02, 4.03, 16.15], [1.34, 1.34, 16.19], [4.02, 1.34, 16.19], [0.0, 0.05, 17.46], [2.68, 2.63, 17.46], [5.36, 2.29, 18.47], [2.68, 0.39, 18.47], [1.34, 4.03, 19.85], [4.02, 4.03, 19.85], [5.36, 2.69, 20.29], [2.68, 0.0, 20.29], [4.02, 1.34, 20.73], [1.34, 1.34, 20.73], [5.36, 3.08, 22.11], [2.68, 4.98, 22.11], [5.36, 5.32, 23.13], [2.68, 2.74, 23.13], [4.02, 4.03, 24.4], [1.34, 4.03, 24.4], [4.02, 1.34, 24.43], [1.34, 1.34, 24.43], [2.68, 0.05, 25.7], [0.0, 2.63, 25.7], [2.68, 2.29, 26.72], [5.36, 0.39, 26.72], [4.3, 3.76, 28.1], [1.62, 4.28, 28.27], [2.72, 2.65, 28.56], [0.03, 5.36, 28.54], [1.1, 1.58, 29.0], [3.74, 0.99, 28.89], [2.94, 3.0, 30.37], [5.28, 4.98, 30.42], [3.29, 5.22, 31.33], [0.51, 2.83, 31.89], [1.64, 3.81, 33.56], [4.07, 3.69, 32.6], [1.82, 1.22, 52.58], [2.88, 2.21, 50.88], [0.83, 0.16, 50.89], [1.85, 3.87, 49.58], [4.53, 1.18, 49.58], [3.21, 5.19, 48.18], [0.5, 2.54, 48.19], [1.85, 1.18, 46.83], [4.54, 3.86, 46.8], [3.19, 2.52, 45.45], [0.51, 5.21, 45.45], [1.85, 3.87, 44.07], [4.53, 1.18, 44.07], [3.19, 5.21, 42.7], [0.51, 2.52, 42.7], [1.85, 1.18, 41.32], [4.53, 3.87, 41.32], [3.19, 2.52, 39.95], [0.51, 5.21, 39.95], [1.84, 3.87, 38.55], [4.54, 1.18, 38.61], [3.19, 5.27, 37.21], [0.52, 2.46, 37.19], [1.94, 1.25, 35.75], [4.51, 3.85, 35.91], [3.22, 2.82, 34.25], [0.62, 5.07, 34.62], [4.62, 1.07, 33.33]], "largest_force_eV_per_A": 0.016}, "notes_on_the_results": {"warnings": ["The slab of Bi₂TeO₆ carries a field, by which its levels are put 0.27 eV lower at the interface than in its middle. The values are less sure for that.", "Bi₂TeO₆'s bare levels, and so the dipole, are those of its partly filled plane, and may be far from a real surface's. So may the line-up, where the crystals hardly bond.", "The slab of GaP carries a field, by which its levels are put 0.27 eV higher at the interface than in its middle. The values are less sure for that.", "Alone, the slab of GaP has states deep in its gap, as a face that isn't fully reconstructed does. Its bare levels, the dipole and the work may therefore be far from a real surface's, and so may the line-up where the crystals hardly bond.", "The crystals have begun to react or mix, and the values include that. These atoms have lost at least half of their shortest bonds to their own crystal, and are bonded to the other: 1 O of Bi₂TeO₆ (from Bi to Ga)."]}, "run_times": ["structure search with the learned potential PET-MAD and D3 (82 atoms): 213 s on 16 vCPUs (Intel Xeon).", "r²SCAN+rVV10 potentials and edges of a bulk crystal in our DFT code, 2 runs (2 to 18 atoms): 3 to 8 s each on 16 vCPUs (AMD EPYC).", "HSE06 band edges of a bulk crystal in our DFT code, 2 runs (2 to 18 atoms): 8 to 26 s each on 16 vCPUs (Intel Xeon).", "r²SCAN+rVV10 relaxation of a slab in our DFT code, 5 runs (28 to 82 atoms): 30 to 489 s each on 16 vCPUs (Intel Xeon).", "r²SCAN+rVV10 single point of a slab in our DFT code, 5 runs (28 to 82 atoms): 24 to 163 s each on 16 vCPUs (Intel Xeon)."]}